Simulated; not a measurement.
{"formula": "Ra3Bi2MgO9", "space_group": "P-3m1", "property": "plasma frequency and Fermi velocity", "method": {"name": "r²SCAN", "program": "The DFT code and BoltzTraP2 26.3.1", "known_error": "In our tests on 28 metals, its plasma frequencies missed the measured ones by 13% in the median and were mostly too high, most of all in the magnets Fe and FeSn, at 1.7 and 2.6 times the measured."}, "notes": ["BoltzTraP2 interpolated the bands from 724 irreducible k-points. The sums over the Fermi surface are at 300 K, without spin–orbit coupling. The plasma frequency is Drude's, unscreened. All electrons are taken to have one mean free path λ, which isn't calculated. Correlations that make electrons heavier are left out.", "The remaining notes are on the crystal's structure and ground state.", "Nearly all the compounds of Ra from which the hull is built are copies of like elements' compounds, so a missing competing phase is likelier than usual."], "caution": "Some of these results are doubtful; see the notes after them.", "values": {"plasma_frequency_eV": 0.5, "rms_fermi_velocity_1e5_m_per_s": 2.2, "resistivity_times_mean_free_path_1e-16_ohm_m2": 664, "lowest_plasma_frequency_eV": 0.5, "highest_plasma_frequency_eV": 0.51, "resistivity_times_mean_free_path_along_best_axis_1e-16_ohm_m2": 649, "resistivity_times_mean_free_path_along_worst_axis_1e-16_ohm_m2": 696}, "structure": {"cell": {"a": 6.013, "c": 7.377}, "sites": [["Ra", "1a", 0, 0, 0], ["Ra", "2d", "1/3", "2/3", 0.3392], ["Bi", "2d", "1/3", "2/3", 0.8216], ["Mg", "1b", 0, 0, 0.5], ["O", "3e", 0.5, 0, 0], ["O", "6i", 0.1669, 0.8331, 0.6691]], "relaxed_in": "r²SCAN", "starting_structure": "a guess, made by putting other elements into another crystal's structure, with its cell estimated from like compounds, by learned potentials and a fit to DFT's volumes"}, "ground_state": {"method": "r²SCAN", "program": "dft", "energy_above_hull_meV_per_atom": 0, "magnetic_order": "none"}, "notes_on_the_results": {"notes": ["The plasma frequency is 0.50 eV in the ab plane and 0.51 along c, with a root mean square of 0.50. On their own k-mesh, these sums have 0.031 states per eV and atom at the Fermi level.", "The resistivity times λ is 649 × 10⁻¹⁶ Ω m² in the ab plane and 696 along c, with a harmonic mean of 664.", "In this method it has few carriers, whose number rests on a slight overlap of the bands, so these figures are only rough.", "The remaining notes are on the crystal's structure and ground state.", "The ground state's bands, in r²SCAN, touch or overlap only slightly, and that functional can close a real gap.", "Spin–orbit coupling takes the ground state's density of states at the Fermi level from 0.04 to 0.00 per eV per atom."]}, "run_times": {"this_property": ["r²SCAN single point with band energies, 7 runs (15 atoms, 243 k-points): from 6 s (bands at 55 k-points) to 47 s (bands at 724 k-points) on 16 vCPUs, summing to 3.4 min.", "BoltzTraP2, band interpolation and Boltzmann transport, 4 runs (15 atoms, 8 bands): from 2 s (101 irreducible k-points) to 5 s (724 irreducible k-points) on 4 vCPUs (AMD EPYC), summing to 13 s.", "Together these used 55 vCPU-minutes."]}}